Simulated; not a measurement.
{"material": "Pm-3m ScPt₃(100) on Pnma GeS(100)", "family": "metals on semiconductors and insulators", "design": {"substrate": "GeS", "film": "ScPt3", "fit": 1}, "method": "One abrupt interface between two stoichiometric slabs in vacuum, at 0 K, with the film strained to the substrate. Indices are on the axes of each space group's standard setting. Each crystal was relaxed beforehand in r²SCAN+rVV10 in VASP. The learned potential PET-MAD ranked its faces and endings, and with D3 chose the arrangement, and but for magnetic metals and some other magnets set the film's thinning and inner displacements and each slab's far face, which DFT holds as they are. r²SCAN+rVV10 in our DFT code (PAW, 480 eV, dipole correction) relaxed up to 6 Å on each side of the interface, and the same atoms of each slab alone, for up to three pairs of endings. The values are those of the pair with the highest work of separation less the cost of its two cuts, which is the potential's less what the bare slabs gain in DFT. Band edges are those of the unstrained bulk crystals in HSE06, plus any spin–orbit shift from r²SCAN in VASP, lined up by the atoms' potentials in each slab's middle, and followed to the interface along any field there.", "check_against_measurements": {"summary": "The barriers were compared with published measurements on 249 pairs, whatever face was measured and with a pair's two barriers related by its measured gap, and were 0.45 eV off for electrons and 0.53 for holes (root mean square), with the largest misses on wide gaps. Their differences between two substrates under one metal beat predicting none, though for electrons only narrowly without the gaps of over 5 eV, but those between two metals on one substrate didn't: they were 0.44 eV off against 0.38, though 70% of those measured at 0.2 eV or more had the right sign. The works were compared with those of 62 pairs, mostly from liquid drops on ceramics or glass and then raised by 28% (the median by which the solid metals' calculated surface energies exceed their liquids' measured surface tensions), and were 0.76 J/m² too high on average, most of all on nitrides, SiC and diamond, and their differences were worse than predicting none (1.04 against 0.54 J/m²). The dipole is unchecked. Where two metals' barriers were calculated to differ by 0.65 eV or more, the measured difference was typically a third of that, so a ranking of metals is the calculation's, and may not hold in real contacts. The 25 electron barriers that were calculated at 0.6 eV or less, with 1.5 eV or more for holes, were 0.5 eV too low on average. About a fifth of the library was added after this comparison: most of its magnets, ordered alloys and semimetals, every crystal of over 24 atoms, and those with Pr, Nd or a noble gas. Eleven electron barriers with those metals, seven of them Cr's, were then 0.77 eV off, or 0.43 without Cr on BN, which was 2.2 eV too low. Three more were stopped unfinished.", "properties": {"electron barrier": {"bar": "missed, with an error in a change of substrate of 0.63 eV, against a bar of 0.40 and 1.31 for predicting no change", "least_change_taken_as_resolved": "0.65 eV"}, "hole barrier": {"bar": "missed, with an error in a change of substrate of 0.80 eV, against a bar of 0.40 and 1.71 for predicting no change", "least_change_taken_as_resolved": "0.8 eV"}}, "failed": {"a barrier's change between two metals on one substrate": "an error of 0.44 eV, against a bar of 0.40 and 0.38 for predicting no change", "work of separation": "an error in a change of 1.04 J/m², against a bar of 0.45 and 0.54 for predicting no change"}}, "known_limit": "Against measurements of liquid metals on crystals with a gap, this method's works of separation did worse than predicting no change. They are those of ideal, clean faces, and can be many times the measured ones, above all on diamond, SiC and nitrides.", "warnings": ["Nothing tests how far the two crystals would react in time, or whether this interface could be grown. Other faces, endings or oxygen contents can give very different values."], "caution": "Some of these results are doubtful; see the notes after them.", "substrate": {"formula": "GeS", "space_group": "Pnma", "lattice_lengths_A": [10.519, 3.602, 4.409], "face": "(100)", "cells_in_the_ending": 1, "outer_planes_before_relaxing": "GeS, GeS at 2.5 Å", "on_the_relaxed_bare_face": "each element's outermost atom lies at a depth of 0.0 Å for Ge and 0.3 Å for S", "hse06_gap_eV": 1.69, "r2scan_rvv10_gap_without_spin_orbit_coupling_eV": 1.3, "spin_orbit_coupling_included": true, "bare_ionisation_energy_eV": 5.16, "bare_electron_affinity_eV": 3.47}, "film": {"formula": "ScPt3", "space_group": "Pm-3m", "lattice_lengths_A": [3.973, 3.973, 3.973], "face": "(100)", "cells_in_the_ending": 1, "outer_planes_before_relaxing": "Pt₂, ScPt at 2.0 Å", "on_the_relaxed_bare_face": "each element's outermost atom lies at a depth of 0.0 Å for Pt and 1.8 Å for Sc", "note": "The lattice lengths are the unstrained crystal's, and the bare levels the strained film's.", "bare_work_function_eV": 5.24}, "fit": "6 cells of ScPt₃(100) on 6 of GeS(100), with [01-2] along [001], in 95.3 Å² and 192 atoms; the film is strained by +4.7% and −3.9% in the plane and +0.0% along its normal", "values": {"electron_barrier_eV": 0.87, "hole_barrier_eV": 0.82, "work_of_separation_J_per_m2": 1.74, "shortest_distance_across_A": 2.37, "interface_dipole_eV": 0.9}, "standard_errors": {"work_of_separation_J_per_m2": 0.02, "electron_barrier_eV": 0.11, "hole_barrier_eV": 0.11, "interface_dipole_eV": 0.2, "shortest_distance_across_A": 0.02}, "definitions": {"electron_barrier_eV": "The substrate's conduction edge less the Fermi level.", "hole_barrier_eV": "The Fermi level less the substrate's valence edge.", "work_of_separation_J_per_m2": "The energy to part the interface into two relaxed slabs, with the film still strained.", "shortest_distance_across_A": "The shortest distance between an atom of the substrate and one of the film.", "interface_dipole_eV": "How far joining raises the film's levels against the substrate's, from where a common vacuum level puts them.", "standard_errors": "Rough allowances for tied endings, a field in a slab, charge in r²SCAN's bands or a semimetal's gap on the k-mesh. They aren't statistical, and leave out the method's own error."}, "search": ["the learned potential PET-MAD, with D3's dispersion, relaxed 32 placings of 2 pairs of endings, and has a work of separation of 1.92 J/m² for this one", "GeS ends, before relaxing and in one cell of its face, in GeS, GeS at 2.5 Å", "ScPt₃ ends, before relaxing and in one cell of its face, in Pt₂, ScPt at 2.0 Å"], "other_endings": ["in the same DFT with ScPt₃ ending in ScPt, Pt₂ at 2.0 Å, which ranks 0.04 J/m² behind: electron barrier 0.65 eV, hole barrier 1.04 eV, dipole +0.51 eV and work of separation 1.71 J/m², with a bare work function of 4.62 eV for ScPt₃ and Pt–Ge nearest across (its joined cell's furthest atom, of Ge, moved 1.37 Å; less sure, for a rearranged joined cell)", "another pair of endings ties with the first, in this ranking or in the potential's alone, so its values could have come first"], "bonding": "shortest distance across 2.37 Å (Pt–S, the film's atom first); contacts within 1.17 times their covalent radii and 0.7 Å of both atoms' shortest: Pt–S 6.3 per nm² at 2.37–2.81 Å, Pt–Ge 15.7 per nm² at 2.37–2.69 Å", "structure": {"cell_A": [[0.0, 8.819, 0.0], [-10.806, -4.409, 0.0], [0.0, 0.0, 50.4]], "symbols": "Ge S S Ge Ge S S Ge Ge S S Ge Ge S S Ge Ge S S Ge Ge S S Ge Ge S S Ge Ge S S Ge Ge S S Ge Ge S S Ge Ge S S Ge Ge S S Ge Ge S S Ge Ge S S Ge Ge S S Ge Ge S S Ge Ge S S Ge Ge S S Ge Ge S S Ge Ge S S Ge Ge S S Ge Ge S S Ge Ge S S Ge Ge S S Ge Ge S S Ge Ge S S Ge Ge S S Ge Ge S S Ge Ge S S Ge Ge S S Ge Sc Pt Pt Pt Sc Pt Pt Pt Sc Pt Pt Pt Sc Pt Pt Pt Sc Pt Pt Pt Sc Pt Pt Pt Sc Pt Pt Pt Sc Pt Pt Pt Sc Pt Pt Pt Sc Pt Pt Pt Sc Pt Pt Pt Sc Pt Pt Pt Sc Pt Pt Pt Sc Pt Pt Pt Sc Pt Pt Pt Sc Pt Pt Pt Sc Pt Pt Pt Sc Pt Pt Pt", "substrate_atoms": 120, "positions_from_the_learned_potential_A": [[-4.5, 2.65, 7.24], [-6.3, 4.25, 7.55], [-4.5, 2.06, 9.59], [-6.3, 0.46, 9.89], [-4.5, 3.83, 12.61], [-6.3, 2.24, 12.9], [-4.5, 0.03, 14.97], [-6.3, 1.63, 15.27], [-4.5, 2.78, 17.87], [-6.3, 4.38, 18.16], [-4.5, 2.17, 20.23], [-6.3, 0.58, 20.53], [-4.5, 3.83, 23.13], [-6.3, 2.24, 23.42], [-4.5, 0.03, 25.49], [-6.3, 1.63, 25.79], [-4.44, 2.6, 28.43], [-6.23, 4.2, 28.66], [-4.6, 2.22, 30.84], [-6.24, 0.64, 31.18], [-4.5, -1.76, 7.24], [-6.3, -0.16, 7.55], [-4.5, 6.47, 9.59], [-6.3, 4.87, 9.89], [-4.5, -0.58, 12.61], [-6.3, -2.17, 12.9], [-4.5, 4.44, 14.97], [-6.3, 6.03, 15.27], [-4.5, -1.63, 17.87], [-6.3, -0.03, 18.16], [-4.5, 6.58, 20.23], [-6.3, 4.99, 20.53], [-4.5, -0.58, 23.13], [-6.3, -2.17, 23.42], [-4.5, 4.44, 25.49], [-6.3, 6.03, 25.79], [-4.48, -1.7, 28.56], [-6.32, -0.21, 28.94], [-4.73, 6.28, 30.79], [-6.47, 4.0, 31.14], [-0.9, 2.65, 7.24], [-2.7, 4.25, 7.55], [-0.9, 2.06, 9.59], [-2.7, 0.46, 9.89], [-0.9, 3.83, 12.61], [-2.7, 2.24, 12.9], [-0.9, 0.03, 14.97], [-2.7, 1.63, 15.27], [-0.9, 2.78, 17.87], [-2.7, 4.38, 18.16], [-0.9, 2.17, 20.23], [-2.7, 0.58, 20.53], [-0.9, 3.83, 23.13], [-2.7, 2.24, 23.42], [-0.9, 0.03, 25.49], [-2.7, 1.63, 25.79], [-0.72, 2.68, 28.76], [-2.65, 4.16, 28.9], [-0.87, 1.91, 30.98], [-2.85, -0.13, 31.71], [-0.9, 7.06, 7.24], [-2.7, -0.16, 7.55], [-0.9, 6.47, 9.59], [-2.7, 4.87, 9.89], [-0.9, 8.24, 12.61], [-2.7, 6.64, 12.9], [-0.9, 4.44, 14.97], [-2.7, 6.03, 15.27], [-0.9, 7.19, 17.87], [-2.7, -0.03, 18.16], [-0.9, 6.58, 20.23], [-2.7, 4.99, 20.53], [-0.9, 8.24, 23.13], [-2.7, 6.64, 23.42], [-0.9, 4.44, 25.49], [-2.7, 6.03, 25.79], [-1.04, 7.0, 28.63], [-2.75, -0.18, 29.23], [-0.88, 6.28, 30.96], [-2.8, 5.02, 31.13], [-8.11, -1.76, 7.24], [-9.9, -0.16, 7.55], [-8.1, -2.35, 9.59], [-9.9, -3.95, 9.89], [-8.1, -0.58, 12.61], [-9.91, -2.17, 12.9], [-8.1, 4.44, 14.97], [-9.91, -2.78, 15.27], [-8.1, -1.63, 17.87], [-9.91, -0.03, 18.16], [-8.1, -2.24, 20.23], [-9.91, -3.83, 20.53], [-8.1, -0.58, 23.13], [-9.91, -2.17, 23.42], [-8.1, 4.44, 25.49], [-9.91, -2.78, 25.79], [-8.1, -1.8, 28.61], [-9.7, -0.25, 29.49], [-8.04, -2.92, 30.8], [-10.01, 4.64, 31.05], [-8.11, 2.65, 7.24], [-9.9, 4.25, 7.55], [-8.1, 2.06, 9.59], [-9.9, 0.46, 9.89], [-8.1, 3.83, 12.61], [-9.91, 2.24, 12.9], [-8.1, 0.03, 14.97], [-9.91, 1.63, 15.27], [-8.1, 2.78, 17.87], [-9.91, 4.38, 18.16], [-8.1, 2.17, 20.23], [-9.91, 0.58, 20.53], [-8.1, 3.83, 23.13], [-9.91, 2.24, 23.42], [-8.1, 0.03, 25.49], [-9.91, 1.63, 25.79], [-8.07, 2.66, 28.3], [-10.03, 4.15, 28.73], [-8.04, 2.25, 30.6], [-9.42, -0.43, 31.87], [-10.26, -3.17, 43.16], [-2.16, 2.34, 43.08], [-0.35, 3.07, 41.14], [-1.26, 0.5, 41.14], [-10.26, -3.18, 39.15], [-2.15, 2.34, 39.15], [-0.34, 3.07, 37.19], [-1.27, 0.5, 37.19], [-10.2, -3.16, 35.24], [-2.19, 2.35, 35.25], [-0.43, 3.01, 33.13], [-1.26, 0.46, 33.44], [-1.25, 4.91, 43.16], [-3.96, 6.01, 43.08], [-2.15, 6.75, 41.14], [-3.06, 4.18, 41.14], [-1.26, 4.91, 39.15], [-3.95, 6.01, 39.15], [-2.17, 6.75, 37.19], [-3.05, 4.18, 37.21], [-1.22, 4.87, 35.22], [-3.95, 6.03, 35.19], [-2.19, 6.73, 33.22], [-2.99, 4.09, 33.3], [-3.06, -0.23, 43.16], [-5.76, 0.87, 43.08], [-3.95, 1.6, 41.14], [-4.86, -0.97, 41.14], [-3.06, -0.24, 39.15], [-5.76, 0.87, 39.15], [-3.97, 1.6, 37.21], [-4.87, -0.97, 37.18], [-3.15, -0.24, 35.18], [-5.74, 0.84, 35.21], [-3.96, 1.58, 33.21], [-4.92, -1.03, 32.62], [-4.86, 3.44, 43.16], [-7.56, 4.54, 43.08], [-5.76, 5.28, 41.14], [-6.66, 2.71, 41.14], [-4.86, 3.44, 39.15], [-7.56, 4.54, 39.15], [-5.75, 5.29, 37.17], [-6.67, 2.71, 37.2], [-4.86, 3.45, 35.26], [-7.6, 4.59, 35.22], [-5.7, 5.21, 33.28], [-6.66, 2.71, 33.42], [-6.66, -1.7, 43.16], [-9.36, -0.6, 43.08], [-7.56, 0.13, 41.14], [-8.46, -2.44, 41.14], [-6.66, -1.71, 39.15], [-9.36, -0.6, 39.15], [-7.56, 0.13, 37.16], [-8.44, -2.42, 37.18], [-6.6, -1.71, 35.13], [-9.34, -0.62, 35.16], [-7.49, 0.17, 33.2], [-8.41, -2.4, 33.13], [-8.46, 1.97, 43.16], [-0.36, 7.48, 43.08], [-9.36, 3.81, 41.14], [-10.26, 1.24, 41.14], [-8.46, 1.97, 39.15], [-0.35, 7.48, 39.15], [-9.35, 3.81, 37.21], [-10.25, 1.22, 37.19], [-8.51, 1.98, 35.22], [-0.36, 7.47, 35.28], [-9.42, 3.89, 33.29], [-10.35, 1.32, 33.25]], "relaxed_positions_A": [[-4.5, 2.65, 7.24], [-6.3, 4.25, 7.55], [-4.5, 2.06, 9.59], [-6.3, 0.46, 9.89], [-4.5, 3.83, 12.61], [-6.3, 2.24, 12.9], [-4.5, 0.03, 14.97], [-6.3, 1.63, 15.27], [-4.5, 2.78, 17.87], [-6.3, 4.38, 18.16], [-4.5, 2.17, 20.23], [-6.3, 0.58, 20.53], [-4.5, 3.83, 23.13], [-6.3, 2.24, 23.42], [-4.5, 0.03, 25.49], [-6.3, 1.63, 25.79], [-4.41, 2.69, 28.36], [-6.21, 4.29, 28.57], [-4.53, 2.2, 30.76], [-6.21, 0.68, 31.12], [-4.5, -1.76, 7.24], [-6.3, -0.16, 7.55], [-4.5, 6.47, 9.59], [-6.3, 4.87, 9.89], [-4.5, -0.58, 12.61], [-6.3, -2.17, 12.9], [-4.5, 4.44, 14.97], [-6.3, 6.03, 15.27], [-4.5, -1.63, 17.87], [-6.3, -0.03, 18.16], [-4.5, 6.58, 20.23], [-6.3, 4.99, 20.53], [-4.5, -0.58, 23.13], [-6.3, -2.17, 23.42], [-4.5, 4.44, 25.49], [-6.3, 6.03, 25.79], [-4.47, -1.65, 28.45], [-6.3, -0.19, 28.88], [-4.72, 6.34, 30.71], [-6.49, 4.06, 31.08], [-0.9, 2.65, 7.24], [-2.7, 4.25, 7.55], [-0.9, 2.06, 9.59], [-2.7, 0.46, 9.89], [-0.9, 3.83, 12.61], [-2.7, 2.24, 12.9], [-0.9, 0.03, 14.97], [-2.7, 1.63, 15.27], [-0.9, 2.78, 17.87], [-2.7, 4.38, 18.16], [-0.9, 2.17, 20.23], [-2.7, 0.58, 20.53], [-0.9, 3.83, 23.13], [-2.7, 2.24, 23.42], [-0.9, 0.03, 25.49], [-2.7, 1.63, 25.79], [-0.71, 2.76, 28.67], [-2.63, 4.23, 28.89], [-0.91, 1.91, 30.89], [-2.86, 0.01, 31.62], [-0.9, 7.06, 7.24], [-2.7, -0.16, 7.55], [-0.9, 6.47, 9.59], [-2.7, 4.87, 9.89], [-0.9, 8.24, 12.61], [-2.7, 6.64, 12.9], [-0.9, 4.44, 14.97], [-2.7, 6.03, 15.27], [-0.9, 7.19, 17.87], [-2.7, -0.03, 18.16], [-0.9, 6.58, 20.23], [-2.7, 4.99, 20.53], [-0.9, 8.24, 23.13], [-2.7, 6.64, 23.42], [-0.9, 4.44, 25.49], [-2.7, 6.03, 25.79], [-1.0, 7.04, 28.49], [-2.72, -0.17, 29.02], [-0.82, 6.34, 30.83], [-2.76, 5.17, 31.11], [-8.11, -1.76, 7.24], [-9.9, -0.16, 7.55], [-8.1, -2.35, 9.59], [-9.9, -3.95, 9.89], [-8.1, -0.58, 12.61], [-9.91, -2.17, 12.9], [-8.1, 4.44, 14.97], [-9.91, -2.78, 15.27], [-8.1, -1.63, 17.87], [-9.91, -0.03, 18.16], [-8.1, -2.24, 20.23], [-9.91, -3.83, 20.53], [-8.1, -0.58, 23.13], [-9.91, -2.17, 23.42], [-8.1, 4.44, 25.49], [-9.91, -2.78, 25.79], [-8.08, -1.79, 28.55], [-9.69, -0.25, 29.4], [-8.07, -2.91, 30.74], [-10.05, 4.63, 30.99], [-8.11, 2.65, 7.24], [-9.9, 4.25, 7.55], [-8.1, 2.06, 9.59], [-9.9, 0.46, 9.89], [-8.1, 3.83, 12.61], [-9.91, 2.24, 12.9], [-8.1, 0.03, 14.97], [-9.91, 1.63, 15.27], [-8.1, 2.78, 17.87], [-9.91, 4.38, 18.16], [-8.1, 2.17, 20.23], [-9.91, 0.58, 20.53], [-8.1, 3.83, 23.13], [-9.91, 2.24, 23.42], [-8.1, 0.03, 25.49], [-9.91, 1.63, 25.79], [-8.04, 2.75, 28.18], [-10.01, 4.21, 28.62], [-8.0, 2.28, 30.5], [-9.44, -0.42, 31.87], [-10.3, -3.15, 43.13], [-2.19, 2.37, 43.05], [-0.39, 3.1, 41.11], [-1.29, 0.53, 41.11], [-10.3, -3.15, 39.12], [-2.19, 2.36, 39.12], [-0.38, 3.09, 37.15], [-1.31, 0.53, 37.14], [-10.25, -3.12, 35.18], [-2.22, 2.4, 35.21], [-0.49, 3.01, 33.02], [-1.31, 0.47, 33.42], [-1.29, 4.94, 43.13], [-3.99, 6.04, 43.05], [-2.19, 6.77, 41.11], [-3.09, 4.2, 41.11], [-1.29, 4.93, 39.12], [-3.99, 6.04, 39.12], [-2.2, 6.77, 37.16], [-3.09, 4.2, 37.17], [-1.27, 4.91, 35.15], [-4.0, 6.04, 35.17], [-2.26, 6.77, 33.21], [-3.03, 4.11, 33.22], [-3.09, -0.21, 43.13], [-5.8, 0.9, 43.05], [-3.99, 1.63, 41.11], [-4.89, -0.94, 41.11], [-3.09, -0.21, 39.12], [-5.79, 0.89, 39.12], [-4.0, 1.63, 37.18], [-4.92, -0.95, 37.15], [-3.17, -0.23, 35.18], [-5.79, 0.86, 35.19], [-4.03, 1.6, 33.25], [-4.88, -1.01, 32.57], [-4.89, 3.47, 43.13], [-7.6, 4.57, 43.05], [-5.79, 5.3, 41.11], [-6.69, 2.73, 41.11], [-4.89, 3.46, 39.12], [-7.59, 4.57, 39.12], [-5.8, 5.31, 37.14], [-6.69, 2.73, 37.16], [-4.9, 3.48, 35.22], [-7.63, 4.59, 35.2], [-5.74, 5.25, 33.24], [-6.68, 2.74, 33.35], [-6.69, -1.68, 43.13], [-9.4, -0.57, 43.05], [-7.59, 0.16, 41.11], [-8.5, -2.41, 41.11], [-6.7, -1.68, 39.12], [-9.39, -0.58, 39.12], [-7.6, 0.16, 37.14], [-8.48, -2.4, 37.13], [-6.65, -1.68, 35.1], [-9.39, -0.58, 35.1], [-7.47, 0.19, 33.13], [-8.44, -2.39, 33.1], [-8.5, 2.0, 43.13], [-0.39, 7.51, 43.05], [-9.39, 3.83, 41.11], [-10.3, 1.26, 41.11], [-8.5, 2.0, 39.12], [-0.39, 7.51, 39.12], [-9.4, 3.84, 37.17], [-10.28, 1.24, 37.13], [-8.53, 2.0, 35.17], [-0.38, 7.48, 35.23], [-9.41, 3.9, 33.26], [-10.39, 1.35, 33.18]], "largest_force_eV_per_A": 0.042}, "notes_on_the_results": {"warnings": ["The joined cell has rearranged, moving an atom of Ge in GeS by 1.4 Å, and another search could end elsewhere."]}, "run_times": ["structure search with the learned potential PET-MAD and D3 (192 atoms): 531 s on 16 vCPUs (AMD EPYC).", "r²SCAN+rVV10 potentials and edges of a bulk crystal in our DFT code (8 atoms): 6 s on 16 vCPUs (Intel Xeon).", "HSE06 band edges of a bulk crystal in our DFT code (8 atoms): 6 s on 16 vCPUs (AMD EPYC).", "r²SCAN+rVV10 relaxation of a slab in our DFT code, 5 runs (72 to 192 atoms): 49 to 1,272 s each on 16 vCPUs (Intel Xeon).", "r²SCAN+rVV10 single point of a slab in our DFT code, 2 runs (192 atoms): 401 to 510 s each on 60 vCPUs (Intel Xeon).", "r²SCAN+rVV10 single point of a slab in our DFT code, 3 runs (72 to 120 atoms): 72 to 230 s each on 16 vCPUs (Intel Xeon)."]}